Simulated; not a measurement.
{"material": "YSn3", "structure_type": "space group Pm-3m", "space_group": "Pm-3m (221)", "method": "Plane-wave PAW DFT, on a perfect, fully ordered crystal. r²SCAN, PBEsol and RPBE each relaxed it at 0 K within its space group, and searched its primitive cell for a lower electronic or magnetic state. Each keeps its own lattice. The main method is r²SCAN, whose lattice and moments any further method takes, with no such search. Spin–orbit coupling is left out unless it's named. The values are thermal means at 295 K over the interpolated bands' Fermi surface, of both spins. ρλ is the resistivity times the mean free path if every state has the same path, and at equal specularity and reflection a lower one usually means that walls and grain boundaries cost less. Its mean is that of the mean conductivity. The ballistic conductance is per area of the named plane. Sheets are counted in the double-zone scheme where the space group sticks bands together. These values have no lab check of their own.", "conventional_cell_by_method": {"r²SCAN": {"a_A": 4.6965}, "PBEsol": {"a_A": 4.6454}, "RPBE": {"a_A": 4.7708}}, "primitive_cell_in_r²SCAN": {"vectors_A": [[4.6965, 0.0, 0.0], [0.0, 4.6965, 0.0], [0.0, 0.0, 4.6965]], "fractional_sites": [["Y", 0.0, 0.0, 0.0], ["Sn", 0.0, 0.5, 0.5], ["Sn", 0.5, 0.0, 0.5], ["Sn", 0.5, 0.5, 0.0]]}, "doubts": ["Some of these results are doubtful; see the notes after them."], "by_method": {"r²SCAN": {"rho_lambda_1e-16_ohm_m2": 9.11, "ballistic_conductance_1e15_S_m2": {"(001)": 0.841, "(110)": 0.811, "(111)": 0.805, "mean over all planes": 0.824}, "area_of_both_spins_per_A2": 33.6, "mean_speed_1e5_m_s": 11.0, "states_per_eV_and_atom": 0.545}, "PBEsol": {"rho_lambda_1e-16_ohm_m2": 9.06, "ballistic_conductance_1e15_S_m2": {"(001)": 0.846, "(110)": 0.815, "(111)": 0.81, "mean over all planes": 0.827}, "area_of_both_spins_per_A2": 33.7, "mean_speed_1e5_m_s": 10.4, "states_per_eV_and_atom": 0.558}, "RPBE": {"rho_lambda_1e-16_ohm_m2": 9.6, "ballistic_conductance_1e15_S_m2": {"(001)": 0.797, "(110)": 0.769, "(111)": 0.766, "mean over all planes": 0.781}, "area_of_both_spins_per_A2": 31.8, "mean_speed_1e5_m_s": 10.0, "states_per_eV_and_atom": 0.59}, "r²SCAN with spin–orbit coupling": {"rho_lambda_1e-16_ohm_m2": 9.58, "ballistic_conductance_1e15_S_m2": {"(001)": 0.798, "(110)": 0.772, "(111)": 0.764, "mean over all planes": 0.783}, "area_of_both_spins_per_A2": 31.9, "mean_speed_1e5_m_s": 10.3, "states_per_eV_and_atom": 0.571}, "LAK": {"rho_lambda_1e-16_ohm_m2": 8.96, "ballistic_conductance_1e15_S_m2": {"(001)": 0.859, "(110)": 0.825, "(111)": 0.817, "mean over all planes": 0.837}, "area_of_both_spins_per_A2": 34.1, "mean_speed_1e5_m_s": 11.4, "states_per_eV_and_atom": 0.535}, "TASK": {"rho_lambda_1e-16_ohm_m2": 9.04, "ballistic_conductance_1e15_S_m2": {"(001)": 0.849, "(110)": 0.818, "(111)": 0.811, "mean over all planes": 0.83}, "area_of_both_spins_per_A2": 33.8, "mean_speed_1e5_m_s": 11.8, "states_per_eV_and_atom": 0.512}, "HSE06": {"rho_lambda_1e-16_ohm_m2": 9.12, "ballistic_conductance_1e15_S_m2": {"(001)": 0.84, "(110)": 0.81, "(111)": 0.804, "mean over all planes": 0.822}, "area_of_both_spins_per_A2": 33.5, "mean_speed_1e5_m_s": 11.8, "states_per_eV_and_atom": 0.506}}, "mean_rho_lambda": {"range_across_methods_as_percent_of_their_mean": 7.0, "over_copper's_in_the_same_functional": {"r²SCAN": 1.39, "PBEsol": 1.39, "RPBE": 1.39, "r²SCAN with spin–orbit coupling": 1.46, "LAK": 1.36, "TASK": 1.38, "HSE06": 1.39}}, "sheets_in_r²SCAN_at_0_K_with_at_least_1_percent_of_the_area": [{"copies": 1, "form": "open", "percent_of_the_area": 79.0, "mean_speed_1e5_m_s": 11.3}, {"copies": 1, "form": "closed, around holes", "percent_of_the_area": 5.8, "mean_speed_1e5_m_s": 9.13}, {"copies": 1, "form": "closed, around holes", "percent_of_the_area": 2.9, "mean_speed_1e5_m_s": 13.2}, {"copies": 6, "form": "closed, around electrons", "percent_of_the_area": 9.0, "mean_speed_1e5_m_s": 7.91}, {"copies": 3, "form": "closed, around electrons", "percent_of_the_area": 1.8, "mean_speed_1e5_m_s": 7.29}, {"copies": 8, "form": "closed, around electrons", "percent_of_the_area": 1.7, "mean_speed_1e5_m_s": 14.8}], "percent_of_the_projected_states_within_0.1_eV_of_the_Fermi_level_in_r²SCAN": {"Y s": 2, "Y p": 1, "Y d": 25, "Sn s": 13, "Sn p": 57, "Sn d": 2}, "notes_on_the_results": {"doubts": ["In r²SCAN, PBEsol, RPBE and r²SCAN with spin–orbit coupling the program warned that its phonons hadn't converged with their meshes."]}, "run_times": ["r²SCAN relaxation of the crystal, with a search for lower electronic states, in the DFT code (4 atoms): 20 s on 32 vCPUs (AMD EPYC).", "PBEsol relaxation of the crystal, with a search for lower electronic states, in the DFT code (4 atoms): 14 s on 32 vCPUs (AMD EPYC).", "RPBE relaxation of the crystal, with a search for lower electronic states, in the DFT code (4 atoms): 17 s on 32 vCPUs (AMD EPYC).", "r²SCAN Fermi surface, in the DFT code (4 atoms): 14 s on 16 vCPUs (Intel Xeon 6975P-C).", "PBEsol Fermi surface, in the DFT code (4 atoms): 6 s on 16 vCPUs (AMD EPYC 9755).", "RPBE Fermi surface, in the DFT code (4 atoms): 7 s on 16 vCPUs (Intel Xeon 6975P-C).", "r²SCAN with spin–orbit coupling Fermi surface, in the DFT code (4 atoms): 18 s on 16 vCPUs (Intel Xeon 6975P-C).", "LAK Fermi surface, in the DFT code (4 atoms): 10 s on 16 vCPUs (Intel Xeon Platinum 8488C).", "TASK Fermi surface, in the DFT code (4 atoms): 9 s on 16 vCPUs (Intel Xeon 6975P-C).", "HSE06 Fermi surface, in the DFT code (4 atoms): 18 s on 16 vCPUs (Intel Xeon 6975P-C)."]}